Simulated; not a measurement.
{"material": "Pm-3m HfRu(110) on R-3m RbLaS₂(10-14)", "family": "metals on semiconductors and insulators", "design": {"substrate": "RbLaS2", "film": "HfRu", "fit": 1}, "method": "One abrupt interface between two stoichiometric slabs in vacuum, at 0 K, with the film strained to the substrate. Indices are on the axes of each space group's standard setting. Each crystal was relaxed beforehand in r²SCAN+rVV10 in VASP. The learned potential PET-MAD ranked its faces and endings, and with D3 chose the arrangement, and but for magnetic metals and some other magnets set the film's thinning and inner displacements and each slab's far face, which DFT holds as they are. r²SCAN+rVV10 in our DFT code (PAW, 480 eV, dipole correction) relaxed up to 6 Å on each side of the interface, and the same atoms of each slab alone, for up to three pairs of endings. The values are those of the pair with the highest work of separation less the cost of its two cuts, which is the potential's less what the bare slabs gain in DFT. Band edges are those of the unstrained bulk crystals in HSE06, plus any spin–orbit shift from r²SCAN in VASP, lined up by the atoms' potentials in each slab's middle, and followed to the interface along any field there.", "check_against_measurements": {"summary": "The barriers were compared with published measurements on 249 pairs, whatever face was measured and with a pair's two barriers related by its measured gap, and were 0.45 eV off for electrons and 0.53 for holes (root mean square), with the largest misses on wide gaps. Their differences between two substrates under one metal beat predicting none, though for electrons only narrowly without the gaps of over 5 eV, but those between two metals on one substrate didn't: they were 0.44 eV off against 0.38, though 70% of those measured at 0.2 eV or more had the right sign. The works were compared with those of 62 pairs, mostly from liquid drops on ceramics or glass and then raised by 28% (the median by which the solid metals' calculated surface energies exceed their liquids' measured surface tensions), and were 0.76 J/m² too high on average, most of all on nitrides, SiC and diamond, and their differences were worse than predicting none (1.04 against 0.54 J/m²). The dipole is unchecked. Where two metals' barriers were calculated to differ by 0.65 eV or more, the measured difference was typically a third of that, so a ranking of metals is the calculation's, and may not hold in real contacts. The 25 electron barriers that were calculated at 0.6 eV or less, with 1.5 eV or more for holes, were 0.5 eV too low on average. About a fifth of the library was added after this comparison: most of its magnets, ordered alloys and semimetals, every crystal of over 24 atoms, and those with Pr, Nd or a noble gas. Eleven electron barriers with those metals, seven of them Cr's, were then 0.77 eV off, or 0.43 without Cr on BN, which was 2.2 eV too low. Three more were stopped unfinished.", "properties": {"electron barrier": {"bar": "missed, with an error in a change of substrate of 0.63 eV, against a bar of 0.40 and 1.31 for predicting no change", "least_change_taken_as_resolved": "0.65 eV"}, "hole barrier": {"bar": "missed, with an error in a change of substrate of 0.80 eV, against a bar of 0.40 and 1.71 for predicting no change", "least_change_taken_as_resolved": "0.8 eV"}}, "failed": {"a barrier's change between two metals on one substrate": "an error of 0.44 eV, against a bar of 0.40 and 0.38 for predicting no change", "work of separation": "an error in a change of 1.04 J/m², against a bar of 0.45 and 0.54 for predicting no change"}}, "known_limit": "Against measurements of liquid metals on crystals with a gap, this method's works of separation did worse than predicting no change. They are those of ideal, clean faces, and can be many times the measured ones, above all on diamond, SiC and nitrides. Our DFT code often warns that a k-mesh, which is shifted off Γ, lacks the crystal's symmetry. For 107 bulk crystals with that warning, the HSE06 gaps were within 0.1 eV of VASP's. Its effect on the slabs is untested.", "warnings": ["Nothing tests how far the two crystals would react in time, or whether this interface could be grown. Other faces, endings or oxygen contents can give very different values."], "substrate": {"formula": "RbLaS2", "space_group": "R-3m", "lattice_lengths_A": [4.295, 4.295, 22.82], "face": "(10-14)", "cells_in_the_ending": 1, "outer_planes_before_relaxing": "RbLaS, S at 0.4 Å", "on_the_relaxed_bare_face": "each element's outermost atom lies at a depth of 0.0 Å for Rb, 0.0 Å for S and 0.3 Å for La", "hse06_gap_eV": 3.43, "r2scan_rvv10_gap_without_spin_orbit_coupling_eV": 2.92, "spin_orbit_coupling_included": true, "bare_ionisation_energy_eV": 5.3, "bare_electron_affinity_eV": 1.87}, "film": {"formula": "HfRu", "space_group": "Pm-3m", "lattice_lengths_A": [3.219, 3.219, 3.219], "face": "(110)", "cells_in_the_ending": 1, "outer_planes_before_relaxing": "HfRu, HfRu at 2.3 Å", "on_the_relaxed_bare_face": "each element's outermost atom lies at a depth of 0.0 Å for Hf and 0.2 Å for Ru", "note": "The lattice lengths are the unstrained crystal's, and the bare levels the strained film's.", "bare_work_function_eV": 4.47}, "fit": "8 cells of HfRu(110) on 3 of RbLaS₂(10-14), with [1-10] along [20-2-1], in 117.0 Å² and 168 atoms; the film is strained by +0.1% and −0.3% in the plane and +0.2% along its normal", "values": {"electron_barrier_eV": 0.48, "hole_barrier_eV": 2.95, "work_of_separation_J_per_m2": 1.46, "shortest_distance_across_A": 2.61, "interface_dipole_eV": 2.11}, "standard_errors": {}, "definitions": {"electron_barrier_eV": "The substrate's conduction edge less the Fermi level.", "hole_barrier_eV": "The Fermi level less the substrate's valence edge.", "work_of_separation_J_per_m2": "The energy to part the interface into two relaxed slabs, with the film still strained.", "shortest_distance_across_A": "The shortest distance between an atom of the substrate and one of the film.", "interface_dipole_eV": "How far joining raises the film's levels against the substrate's, from where a common vacuum level puts them."}, "search": ["the learned potential PET-MAD, with D3's dispersion, relaxed 32 placings, and has a work of separation of 1.61 J/m² for this one", "RbLaS₂ ends, before relaxing and in one cell of its face, in RbLaS, S at 0.4 Å", "HfRu ends, before relaxing and in one cell of its face, in HfRu, HfRu at 2.3 Å"], "other_endings": [], "bonding": "shortest distance across 2.61 Å (Hf–S, the film's atom first); contacts within 1.17 times their covalent radii and 0.7 Å of both atoms' shortest: Hf–S 6.8 per nm² at 2.61–2.76 Å, Ru–S 1.7 per nm² at 2.66–2.70 Å, Ru–La 2.6 per nm² at 2.81–2.85 Å, Ru–Rb 4.3 per nm² at 3.16–3.89 Å", "structure": {"cell_A": [[0.0, 9.081, 0.0], [-12.886, 0.0, 0.0], [0.0, 0.0, 43.2]], "symbols": "S Rb La S S Rb La S S Rb La S S Rb La S S Rb La S S Rb La S S Rb La S S Rb La S S Rb La S S Rb La S S Rb La S S Rb La S S Rb La S S Rb La S S Rb La S S Rb La S S Rb La S S Rb La S Hf Ru Hf Ru Hf Ru Hf Ru Hf Ru Hf Ru Hf Ru Hf Ru Hf Ru Hf Ru Hf Ru Hf Ru Hf Ru Hf Ru Hf Ru Hf Ru Hf Ru Hf Ru Hf Ru Hf Ru Hf Ru Hf Ru Hf Ru Hf Ru Hf Ru Hf Ru Hf Ru Hf Ru Hf Ru Hf Ru Hf Ru Hf Ru Hf Ru Hf Ru Hf Ru Hf Ru Hf Ru Hf Ru Hf Ru Hf Ru Hf Ru Hf Ru Hf Ru Hf Ru Hf Ru Hf Ru Hf Ru Hf Ru", "substrate_atoms": 72, "positions_from_the_learned_potential_A": [[-8.59, 1.54, 6.63], [-6.44, 7.98, 6.65], [-6.44, 3.35, 6.93], [-4.29, 5.35, 6.98], [-6.44, 3.54, 9.72], [-4.29, 0.94, 9.88], [-4.3, 5.53, 9.85], [-6.45, 7.47, 10.05], [-8.59, 5.57, 12.77], [-6.44, 2.99, 12.98], [-6.44, 7.53, 12.98], [-4.3, 0.4, 13.18], [-6.44, 7.6, 15.89], [-4.3, 5.02, 16.09], [-4.3, 0.48, 16.09], [-6.44, 2.43, 16.3], [-8.54, 0.55, 19.01], [-6.44, 7.0, 19.26], [-6.44, 2.51, 19.12], [-4.34, 4.41, 19.56], [-6.43, 2.63, 23.04], [-8.67, 9.03, 22.15], [-8.82, 4.51, 22.57], [-6.44, 6.4, 23.12], [-4.29, 1.54, 6.63], [-2.14, 7.98, 6.65], [-2.15, 3.35, 6.93], [-12.88, 5.35, 6.98], [-2.15, 3.54, 9.72], [-12.89, 0.94, 9.88], [-0.0, 5.53, 9.85], [-2.15, 7.47, 10.05], [-4.3, 5.57, 12.77], [-2.15, 2.99, 12.98], [-2.15, 7.53, 12.98], [-0.0, 0.4, 13.18], [-2.15, 7.6, 15.89], [-0.0, 5.02, 16.09], [-0.0, 0.48, 16.09], [-2.15, 2.43, 16.3], [-4.34, 0.55, 19.01], [-2.13, 7.0, 19.11], [-2.13, 2.5, 19.19], [-12.89, 4.41, 19.36], [-2.05, 2.43, 22.16], [-4.22, 9.03, 22.16], [-4.07, 4.51, 22.56], [-2.07, 6.58, 22.28], [-12.88, 1.54, 6.63], [-10.73, 7.98, 6.65], [-10.74, 3.35, 6.93], [-8.59, 5.35, 6.98], [-10.74, 3.54, 9.72], [-8.59, 0.94, 9.88], [-8.59, 5.53, 9.85], [-10.74, 7.47, 10.05], [-12.89, 5.57, 12.77], [-10.74, 2.99, 12.98], [-10.74, 7.53, 12.98], [-8.59, 0.4, 13.18], [-10.74, 7.6, 15.89], [-8.59, 5.02, 16.09], [-8.59, 0.48, 16.09], [-10.74, 2.43, 16.3], [-12.88, 0.55, 18.95], [-10.74, 6.99, 19.11], [-10.75, 2.5, 19.19], [-8.54, 4.4, 19.56], [-10.83, 2.43, 22.16], [-12.89, 9.01, 22.03], [-12.88, 4.54, 22.36], [-10.81, 6.58, 22.28], [-4.82, 9.03, 36.57], [-6.43, 6.76, 36.34], [-4.82, 6.76, 34.27], [-6.43, 9.03, 34.22], [-4.82, 9.03, 31.93], [-6.43, 6.76, 31.93], [-4.81, 6.75, 29.68], [-6.43, 9.03, 29.67], [-4.79, 9.04, 27.43], [-6.43, 6.73, 27.36], [-4.8, 6.83, 25.17], [-6.43, 9.03, 25.34], [-4.82, 4.49, 36.57], [-6.43, 2.22, 36.34], [-4.82, 2.22, 34.27], [-6.43, 4.49, 34.22], [-4.82, 4.49, 31.93], [-6.43, 2.22, 31.93], [-4.81, 2.23, 29.68], [-6.43, 4.49, 29.66], [-4.81, 4.48, 27.37], [-6.43, 2.24, 27.36], [-4.81, 2.15, 25.14], [-6.43, 4.49, 25.13], [-8.04, 9.03, 36.57], [-9.65, 6.76, 36.34], [-8.04, 6.76, 34.27], [-9.65, 9.03, 34.22], [-8.04, 9.03, 31.93], [-9.65, 6.76, 31.93], [-8.06, 6.75, 29.68], [-9.67, 9.03, 29.67], [-8.07, 9.04, 27.43], [-9.66, 6.74, 27.38], [-8.06, 6.83, 25.17], [-9.62, 9.04, 25.31], [-8.04, 4.49, 36.57], [-9.65, 2.22, 36.34], [-8.04, 2.22, 34.27], [-9.65, 4.49, 34.22], [-8.04, 4.49, 31.93], [-9.65, 2.22, 31.93], [-8.06, 2.23, 29.68], [-9.66, 4.49, 29.66], [-8.06, 4.48, 27.37], [-9.66, 2.24, 27.37], [-8.05, 2.15, 25.14], [-9.58, 4.48, 25.19], [-11.26, 9.03, 36.57], [-12.87, 6.76, 36.34], [-11.26, 6.76, 34.27], [-12.88, 9.03, 34.22], [-11.26, 9.03, 31.93], [-12.88, 6.76, 31.93], [-11.28, 6.75, 29.62], [-12.88, 9.03, 29.65], [-11.29, 9.03, 27.31], [-12.88, 6.74, 27.32], [-11.23, 6.8, 24.81], [-12.88, 9.04, 25.23], [-11.26, 4.49, 36.57], [-12.87, 2.22, 36.34], [-11.26, 2.22, 34.27], [-12.88, 4.49, 34.22], [-11.26, 4.49, 31.93], [-12.88, 2.22, 31.93], [-11.28, 2.23, 29.62], [-12.88, 4.49, 29.64], [-11.28, 4.49, 27.25], [-12.88, 2.24, 27.31], [-11.23, 2.18, 24.8], [-12.88, 4.49, 25.09], [-1.6, 9.03, 36.57], [-3.21, 6.76, 36.34], [-1.6, 6.76, 34.27], [-3.21, 9.03, 34.22], [-1.6, 9.03, 31.93], [-3.21, 6.76, 31.93], [-1.59, 6.75, 29.63], [-3.2, 9.03, 29.67], [-1.58, 9.03, 27.31], [-3.21, 6.74, 27.38], [-1.64, 6.8, 24.82], [-3.24, 9.04, 25.31], [-1.6, 4.49, 36.57], [-3.21, 2.22, 36.34], [-1.6, 2.22, 34.27], [-3.21, 4.49, 34.22], [-1.6, 4.49, 31.93], [-3.21, 2.22, 31.93], [-1.59, 2.23, 29.63], [-3.2, 4.49, 29.65], [-1.58, 4.49, 27.26], [-3.2, 2.24, 27.38], [-1.64, 2.18, 24.8], [-3.29, 4.48, 25.2]], "relaxed_positions_A": [[-8.59, 1.54, 6.63], [-6.44, 7.98, 6.65], [-6.44, 3.35, 6.93], [-4.29, 5.35, 6.98], [-6.44, 3.54, 9.72], [-4.29, 0.94, 9.88], [-4.3, 5.53, 9.85], [-6.45, 7.47, 10.05], [-8.59, 5.57, 12.77], [-6.44, 2.99, 12.98], [-6.44, 7.53, 12.98], [-4.3, 0.4, 13.18], [-6.44, 7.6, 15.89], [-4.3, 5.02, 16.09], [-4.3, 0.48, 16.09], [-6.44, 2.43, 16.3], [-8.54, 0.56, 19.0], [-6.44, 7.01, 19.29], [-6.44, 2.54, 19.12], [-4.33, 4.42, 19.52], [-6.44, 2.72, 23.08], [-8.62, 9.04, 22.18], [-8.82, 4.52, 22.54], [-6.44, 6.27, 23.15], [-4.29, 1.54, 6.63], [-2.14, 7.98, 6.65], [-2.15, 3.35, 6.93], [-12.88, 5.35, 6.98], [-2.15, 3.54, 9.72], [-12.89, 0.94, 9.88], [-0.0, 5.53, 9.85], [-2.15, 7.47, 10.05], [-4.3, 5.57, 12.77], [-2.15, 2.99, 12.98], [-2.15, 7.53, 12.98], [0.0, 0.4, 13.18], [-2.15, 7.6, 15.89], [0.0, 5.02, 16.09], [0.0, 0.48, 16.09], [-2.15, 2.43, 16.3], [-4.35, 0.56, 19.0], [-2.14, 7.01, 19.14], [-2.13, 2.51, 19.23], [-12.88, 4.42, 19.33], [-2.05, 2.43, 22.14], [-4.25, 9.04, 22.18], [-4.05, 4.52, 22.54], [-2.07, 6.6, 22.31], [-12.88, 1.54, 6.63], [-10.73, 7.98, 6.65], [-10.74, 3.35, 6.93], [-8.59, 5.35, 6.98], [-10.74, 3.54, 9.72], [-8.59, 0.94, 9.88], [-8.59, 5.53, 9.85], [-10.74, 7.47, 10.05], [-12.89, 5.57, 12.77], [-10.74, 2.99, 12.98], [-10.74, 7.53, 12.98], [-8.59, 0.4, 13.18], [-10.74, 7.6, 15.89], [-8.59, 5.02, 16.09], [-8.59, 0.48, 16.09], [-10.74, 2.43, 16.3], [-12.88, 0.54, 18.94], [-10.74, 7.01, 19.14], [-10.75, 2.51, 19.23], [-8.55, 4.42, 19.52], [-10.83, 2.43, 22.14], [-12.88, 9.03, 22.08], [-12.88, 4.56, 22.32], [-10.8, 6.6, 22.31], [-4.82, 9.03, 36.57], [-6.43, 6.75, 36.35], [-4.82, 6.76, 34.28], [-6.43, 9.03, 34.23], [-4.82, 9.03, 31.94], [-6.43, 6.76, 31.94], [-4.81, 6.75, 29.68], [-6.43, 9.03, 29.69], [-4.8, 9.04, 27.45], [-6.43, 6.72, 27.41], [-4.81, 6.82, 25.19], [-6.43, 9.04, 25.4], [-4.82, 4.49, 36.57], [-6.43, 2.21, 36.35], [-4.82, 2.22, 34.28], [-6.43, 4.49, 34.23], [-4.82, 4.49, 31.94], [-6.43, 2.22, 31.94], [-4.81, 2.23, 29.68], [-6.43, 4.49, 29.68], [-4.81, 4.49, 27.39], [-6.43, 2.26, 27.41], [-4.81, 2.17, 25.17], [-6.44, 4.49, 25.12], [-8.04, 9.03, 36.57], [-9.65, 6.75, 36.35], [-8.04, 6.76, 34.28], [-9.66, 9.03, 34.23], [-8.05, 9.03, 31.94], [-9.66, 6.76, 31.94], [-8.06, 6.75, 29.68], [-9.66, 9.03, 29.69], [-8.07, 9.04, 27.45], [-9.66, 6.75, 27.42], [-8.06, 6.82, 25.19], [-9.63, 9.05, 25.31], [-8.04, 4.49, 36.57], [-9.65, 2.21, 36.35], [-8.04, 2.22, 34.28], [-9.66, 4.49, 34.23], [-8.05, 4.49, 31.94], [-9.66, 2.22, 31.94], [-8.06, 2.23, 29.68], [-9.66, 4.49, 29.68], [-8.05, 4.49, 27.39], [-9.66, 2.23, 27.41], [-8.06, 2.17, 25.17], [-9.58, 4.49, 25.24], [-11.26, 9.03, 36.57], [-12.87, 6.75, 36.35], [-11.26, 6.76, 34.28], [-12.88, 9.03, 34.23], [-11.27, 9.03, 31.94], [-12.88, 6.76, 31.94], [-11.28, 6.76, 29.64], [-12.88, 9.03, 29.67], [-11.29, 9.03, 27.33], [-12.88, 6.75, 27.37], [-11.23, 6.74, 24.88], [-12.88, 9.05, 25.25], [-11.26, 4.49, 36.57], [-12.87, 2.21, 36.35], [-11.26, 2.22, 34.28], [-12.88, 4.49, 34.23], [-11.27, 4.49, 31.94], [-12.88, 2.22, 31.94], [-11.28, 2.22, 29.64], [-12.88, 4.49, 29.66], [-11.28, 4.49, 27.31], [-12.88, 2.24, 27.36], [-11.24, 2.25, 24.86], [-12.88, 4.5, 25.16], [-1.6, 9.03, 36.57], [-3.21, 6.75, 36.35], [-1.6, 6.76, 34.28], [-3.21, 9.03, 34.23], [-1.6, 9.03, 31.94], [-3.21, 6.76, 31.94], [-1.59, 6.76, 29.64], [-3.21, 9.03, 29.69], [-1.58, 9.03, 27.33], [-3.21, 6.75, 27.42], [-1.64, 6.74, 24.88], [-3.24, 9.05, 25.32], [-1.6, 4.49, 36.57], [-3.21, 2.21, 36.35], [-1.6, 2.22, 34.28], [-3.21, 4.49, 34.23], [-1.6, 4.49, 31.94], [-3.21, 2.22, 31.94], [-1.59, 2.22, 29.64], [-3.21, 4.49, 29.68], [-1.59, 4.49, 27.31], [-3.21, 2.23, 27.41], [-1.63, 2.25, 24.86], [-3.29, 4.49, 25.24]], "largest_force_eV_per_A": 0.082}, "run_times": ["structure search with the learned potential PET-MAD and D3 (168 atoms): 135 s on 16 vCPUs (AMD EPYC).", "r²SCAN+rVV10 potentials and edges of a bulk crystal in our DFT code (4 atoms): 6 s on 16 vCPUs (AMD EPYC).", "HSE06 band edges of a bulk crystal in our DFT code (4 atoms): 11 s on 16 vCPUs (AMD EPYC).", "r²SCAN+rVV10 relaxation of a slab in our DFT code, 3 runs (72 to 168 atoms): 72 to 1,072 s each on 16 vCPUs (Intel Xeon).", "r²SCAN+rVV10 single point of a slab in our DFT code (168 atoms): 827 s on 60 vCPUs (AMD EPYC).", "r²SCAN+rVV10 single point of a slab in our DFT code, 2 runs (72 to 96 atoms): 61 to 284 s each on 16 vCPUs (Intel Xeon)."]}